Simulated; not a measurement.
{"series": "Adsorption of the methylsilanes on bare GaN(10-10)", "what_changes": "the number of methyl groups", "about": "These values are gathered from the members' own records, and the series may have further members that aren't given here. A pair of members is compared in the methods that have both. The methods disagree on it if two put it in opposite orders, each by more than any stated margin, and it's otherwise too close to tell if one is within that margin. Signs are counted likewise. A percentage is null where the mean size is within the margin. Agreement between methods doesn't show that they're right.", "quantities": [{"quantity": "adsorption energy, in eV", "methods_and_checks": ["Plane-wave PAW DFT, with one adsorbate in a periodic slab's cell. A learned potential proposed the poses, r²SCAN+rVV10 relaxed the best, and the other functionals took its lowest structure, which they relaxed again on metals and left as it was elsewhere, so another form may be lower in them. Each value is for the lowest structure found in which the adsorbate stays whole, counted from the clean slab and the free adsorbate, and is negative for binding. A member that reacted in every start, or in effect in its lowest structure, is missing. Reactions weren't searched for and no barrier was calculated, so a member with no remark on a lower product may be only metastable too. Members can also differ in their cell, as each one's coverage shows, and unlike surfaces in their slab's thickness and in how fully they're ended."], "members": [{"member": "SiH4", "note": "1.0 per nm²; H partly bonded to the surface's Ga at 1.94 Å; the search also met a lower product of a reaction, at -2.53 eV in r²SCAN+rVV10; its class is unchecked against measurements", "r²SCAN+rVV10": -0.5, "rev-vdW-DF2": -0.43, "RPBE-D3": -0.42, "HSE06-D3": -0.58, "ωB97M-V": -0.49}, {"member": "SiHMe3", "note": "1.0 per nm²; H partly bonded to the surface's Ga at 1.83 Å; the search also met a lower product of a reaction, at -2.74 eV in r²SCAN+rVV10; its class is unchecked against measurements", "r²SCAN+rVV10": -0.93, "rev-vdW-DF2": -0.79, "RPBE-D3": -0.8, "HSE06-D3": -1.05, "ωB97M-V": -0.92}, {"member": "SiMe4", "note": "1.0 per nm²; no bond to the surface; its class is unchecked against measurements", "r²SCAN+rVV10": -0.78, "rev-vdW-DF2": -0.61, "RPBE-D3": -0.63, "HSE06-D3": -0.92, "ωB97M-V": -0.83}], "agreement": {"margin": 0.05, "all methods": {"on_each_member's_sign": {"agree": 3, "disagree": 0}, "on_each_pair's_order": {"agree": 3, "disagree": 0}}, "rev-vdW-DF2 against r²SCAN+rVV10": {"on_each_member's_sign": {"agree": 3, "disagree": 0}, "on_each_pair's_order": {"agree": 3, "disagree": 0}, "mean_difference": 0.127, "mean_absolute_difference_as_percent_of_the_mean_size": 17.2, "mean_absolute_difference_in_changes_between_members_as_percent_of_their_mean_size": 23.3}, "RPBE-D3 against r²SCAN+rVV10": {"on_each_member's_sign": {"agree": 3, "disagree": 0}, "on_each_pair's_order": {"agree": 3, "disagree": 0}, "mean_difference": 0.12, "mean_absolute_difference_as_percent_of_the_mean_size": 16.3, "mean_absolute_difference_in_changes_between_members_as_percent_of_their_mean_size": 16.3}, "HSE06-D3 against r²SCAN+rVV10": {"on_each_member's_sign": {"agree": 3, "disagree": 0}, "on_each_pair's_order": {"agree": 3, "disagree": 0}, "mean_difference": -0.113, "mean_absolute_difference_as_percent_of_the_mean_size": 15.4, "mean_absolute_difference_in_changes_between_members_as_percent_of_their_mean_size": 14.0}, "ωB97M-V against r²SCAN+rVV10": {"on_each_member's_sign": {"agree": 3, "disagree": 0}, "on_each_pair's_order": {"agree": 3, "disagree": 0}, "mean_difference": -0.01, "mean_absolute_difference_as_percent_of_the_mean_size": 3.2, "mean_absolute_difference_in_changes_between_members_as_percent_of_their_mean_size": 14.0}}}]}